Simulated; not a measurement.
{"series": "Adsorption of the hydrides of Si, P, S and Cl on a free monolayer of MoS₂", "what_changes": "the element", "about": "These values are gathered from the members' own records, and the series may have further members that aren't given here. A pair of members is compared in the methods that have both. The methods disagree on it if two put it in opposite orders, each by more than any stated margin, and it's otherwise too close to tell if one is within that margin. Signs are counted likewise. A percentage is null where the mean size is within the margin. Agreement between methods doesn't show that they're right.", "quantities": [{"quantity": "adsorption energy, in eV", "methods_and_checks": ["Plane-wave PAW DFT, with one adsorbate in a periodic slab's cell. A learned potential proposed the poses, r²SCAN+rVV10 relaxed the best, and the other functionals took its lowest structure, which they relaxed again on metals and left as it was elsewhere, so another form may be lower in them. Each value is for the lowest structure found in which the adsorbate stays whole, counted from the clean slab and the free adsorbate, and is negative for binding. A member that reacted in every start, or in effect in its lowest structure, is missing. Reactions weren't searched for and no barrier was calculated, so a member with no remark on a lower product may be only metastable too. Members can also differ in their cell, as each one's coverage shows, and unlike surfaces in their slab's thickness and in how fully they're ended."], "members": [{"member": "SiH4", "note": "0.7 per nm²; no bond to the surface; its class is unchecked against measurements", "r²SCAN+rVV10": -0.18, "rev-vdW-DF2": -0.19, "RPBE-D3": -0.22, "HSE06-D3": -0.31, "ωB97M-V": -0.23}, {"member": "PH3", "note": "0.7 per nm²; no bond to the surface; its class is unchecked against measurements", "r²SCAN+rVV10": -0.18, "rev-vdW-DF2": -0.19, "RPBE-D3": -0.2, "HSE06-D3": -0.29, "ωB97M-V": -0.22}, {"member": "H2S", "note": "0.7 per nm²; no bond to the surface; its class is unchecked against measurements", "r²SCAN+rVV10": -0.16, "rev-vdW-DF2": -0.17, "RPBE-D3": -0.18, "HSE06-D3": -0.25, "ωB97M-V": -0.19}, {"member": "HCl", "note": "0.7 per nm²; hydrogen-bonded; its class is unchecked against measurements", "r²SCAN+rVV10": -0.16, "rev-vdW-DF2": -0.16, "RPBE-D3": -0.19, "HSE06-D3": -0.23, "ωB97M-V": -0.16}], "agreement": {"margin": 0.05, "all methods": {"on_each_member's_sign": {"agree": 4, "disagree": 0}, "on_each_pair's_order": {"agree": 0, "disagree": 0, "too_close_to_tell": 6}}, "rev-vdW-DF2 against r²SCAN+rVV10": {"on_each_member's_sign": {"agree": 4, "disagree": 0}, "on_each_pair's_order": {"agree": 0, "disagree": 0, "too_close_to_tell": 6}, "mean_difference": -0.0075, "mean_absolute_difference_as_percent_of_the_mean_size": 4.4, "mean_absolute_difference_in_changes_between_members_as_percent_of_their_mean_size": null}, "RPBE-D3 against r²SCAN+rVV10": {"on_each_member's_sign": {"agree": 4, "disagree": 0}, "on_each_pair's_order": {"agree": 0, "disagree": 0, "too_close_to_tell": 6}, "mean_difference": -0.0275, "mean_absolute_difference_as_percent_of_the_mean_size": 16.2, "mean_absolute_difference_in_changes_between_members_as_percent_of_their_mean_size": null}, "HSE06-D3 against r²SCAN+rVV10": {"on_each_member's_sign": {"agree": 4, "disagree": 0}, "on_each_pair's_order": {"agree": 0, "disagree": 0, "too_close_to_tell": 6}, "mean_difference": -0.1, "mean_absolute_difference_as_percent_of_the_mean_size": 58.8, "mean_absolute_difference_in_changes_between_members_as_percent_of_their_mean_size": null}, "ωB97M-V against r²SCAN+rVV10": {"on_each_member's_sign": {"agree": 4, "disagree": 0}, "on_each_pair's_order": {"agree": 0, "disagree": 0, "too_close_to_tell": 6}, "mean_difference": -0.03, "mean_absolute_difference_as_percent_of_the_mean_size": 17.6, "mean_absolute_difference_in_changes_between_members_as_percent_of_their_mean_size": null}}}]}